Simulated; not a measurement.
{"property": "nucleation of a metal on a surface: a small cluster, flat against heaped", "metal": "Sn", "atoms": 2, "substrate": "W(110), with half a layer of O in threefold hollows (2×1)", "series": ["Sn clusters on W(110), with half a layer of O in threefold hollows (2×1), by the number of atoms", "Clusters of 2 atoms on W(110), with half a layer of O in threefold hollows (2×1), by the metal", "Clusters of 2 Sn atoms, by the substrate"], "slab": "The slab was cut from the bulk crystal, with 4 atomic layers. The lowest 2 are held at the bulk's places. Its cell has 72 atoms.", "method": "Plane-wave PAW DFT, with a dipole correction, a 3×3 k-mesh and 0.15 eV of Gaussian smearing, from which the energies are extrapolated to none. r²SCAN+rVV10 (cutoff 570 eV) chose the structures. RPBE (510 eV) and PBEsol (510 eV) relaxed those again wherever they give a value, with no wider search. All are on r²SCAN+rVV10's lattice. In the DFT code each final energy had a search for lower electronic states with collinear spins, which doesn't try every magnetic order. There is no spin–orbit, zero-point or thermal term, and no vibrations were calculated. The free atom is in each method's lowest state, which needn't be the real atom's.", "search": "The learned potentials PET-MAD-S v1.6.0 and PET-OMat-S v1.0.0 (with D3) and a third one relaxed 350 random, grown and altered starts, and any that split or came within 4.3 Å of its periodic image was dropped. r²SCAN+rVV10 at 450 eV on a 2×2 k-mesh shifted off Γ began to relax 7 of their low structures, and went on with 2, of which 1 had the full settings. A potential also chose some of the relaxations' steps, but every structure here ends on DFT's own forces (at most 0.06 eV/Å, or 0.08 in the other relaxed methods).", "definitions": "A cluster is heaped if an atom sits on top of others, or stands over 1.2 Å above one and clearly further from the slab, so an upright one counts. Any other is called flat, and can be tilted, puckered or even three-dimensional. Either may be a saddle. One under which a bond of the slab has parted counts apart, as reacted. Reactions, alloying and defects weren't searched for. But for their difference, the energies are of the lower of flat and heaped, and a positive binding is a gain.", "known_errors": "This method missed our own marks against measurements. In r²SCAN+rVV10, dimers' binding on metals had a median error of 47% (0.09 eV; always guessing the measured median gives 34%), too strong in 6 of 14, with the right sign in 10 of 11 changes over 0.1 eV. Lone atoms' binding, nearly all on metals, had a median error of 26% (0.53 eV; always guessing the measured median gives 15%), too strong in 21 of 26, with the right sign in 48 of 62 changes over 0.1 eV. Whether the flat cluster of six is the lower gave the observed wetting in 50 of 59 pairs, and wrongly said 'wets' in 9 and 'does not wet' in 0, while guessing that metals alone are wetted gets 50. No nitride, silica or passivated face was among these. A search of twice the effort from another seed, on 25 random pairs of this sort, ended over 0.1 eV lower for 8 of 129 structures and as much higher for 1 (by at most 1.2 eV, or 11% of that one's binding against free atoms). It found 6 forms that the first hadn't, and missed 3. With a denser mesh (and a metal one layer thicker) or a wider sheet, the binding per atom of 12 clusters of four against free atoms moved by at most 0.09 eV (2%). Heaped less flat moved by at most 0.11 eV (10% of its mean size), but for one case whose new search missed the lowest heap, by 2.0 eV.", "doubts": ["Some of these results are doubtful; see the notes after them."], "energies_eV": {"binding per atom, against lone adatoms": {"r²SCAN+rVV10": 0.01, "RPBE": 0.0, "PBEsol": 0.03}, "binding of the last atom, against a lone adatom": {"r²SCAN+rVV10": 0.03, "RPBE": -0.01, "PBEsol": 0.07}, "binding per atom, against free atoms": {"r²SCAN+rVV10": 3.6, "RPBE": 2.82, "PBEsol": 3.75}}, "agreement_on_the_sign": {"binding per atom, against lone adatoms": "too close to tell, as a value is within 0.04 eV of zero"}, "forms_not_found": {"heaped": "The potentials' search gave no heaped structure, so DFT tried none."}, "structures_in_r²SCAN+rVV10": {"surface_cell_ang": [[10.95, 0.0], [-3.65, 10.32]], "flat": {"shape": "a line", "raised_atoms": 0, "distances_between_neighbours_ang": [2.97], "each_atom's_nearest_in_the_slab_ang": ["W 2.83, O 2.93, W 3.04, W 3.09, O 3.24", "W 2.90, O 2.92, W 2.94, W 2.96, O 3.23"], "heights_over_the_clean_slab's_highest_atom_but_H_ang": [1.27, 1.25], "largest_move_of_a_slab_atom_but_H_ang": 0.16, "bader_charge_e": 0.53, "atoms'_Hirshfeld_moments_muB": [0.0, 0.0], "moment_of_the_cell_muB": 0.0, "work_function_eV": 4.81, "binding_within_the_cluster_lifted_off_and_frozen_eV": 2.41, "binding_of_that_frozen_cluster_to_the_slab_eV": 4.79, "distance_to_its_periodic_image_ang": 8.0, "atoms_from_its_middle_ang": ["Sn -0.46 1.41 0.01", "Sn 0.46 -1.41 -0.01"], "nearest_slab_atoms_ang": ["W 0.11 2.72 -2.43", "W 1.02 0.15 -2.39", "O -2.18 -1.70 -1.21", "O -3.07 0.92 -1.22", "W -0.74 -2.61 -2.41", "W 1.92 -2.42 -2.37", "W -1.65 -0.03 -2.39", "O 3.45 -1.65 -1.21", "O 1.61 3.57 -1.23", "O 2.59 0.98 -1.20", "W -2.51 2.58 -2.38"]}}, "lone_adatom": {"binding_against_the_free_atom_eV": {"r²SCAN+rVV10": 3.58, "RPBE": 2.83, "PBEsol": 3.72}, "in_r²SCAN+rVV10": {"each_atom's_nearest_in_the_slab_ang": ["O 2.51, W 2.86"], "heights_over_the_clean_slab's_highest_atom_but_H_ang": [1.2], "largest_move_of_a_slab_atom_but_H_ang": 0.11, "bader_charge_e": 0.42, "atoms'_Hirshfeld_moments_muB": [0.0], "moment_of_the_cell_muB": 0.0, "work_function_eV": 4.88}}, "free_atom's_unpaired_electrons": {"r²SCAN+rVV10": 2.0, "RPBE": 2.0, "PBEsol": 2.0}, "clean_slab_in_r²SCAN+rVV10": {"work_function_eV": 5.13}, "notes_on_the_results": {"doubts": ["The program questioned the state or energy of the free atom in PBEsol (fractionally_occupied_shell)."]}, "run_times": ["relaxations with a learned potential, and not DFT, 5 runs (73 to 74 atoms): 1 to 14 s each on one shared H100.", "search for a cluster's structures on the learned potential PET-MAD-S v1.6.0, 2 runs (73 to 74 atoms): 86 to 414 s each on 8 vCPUs (AMD EPYC, Intel Xeon).", "search for a cluster's structures on the learned potential PET-OMat-S v1.0.0, 2 runs (73 to 74 atoms): 98 to 170 s each on 8 vCPUs (AMD EPYC, Intel Xeon).", "r²SCAN+rVV10 points of a first look at a cluster, in the DFT code, 6 runs (73 to 74 atoms): 10 to 12 s each on one H100.", "r²SCAN+rVV10 points of a first look at a cluster (first steps chosen on PET-MAD-S v1.6.0, corrected to them), in the DFT code, 3 runs (73 to 74 atoms): 21 to 22 s each on one H100.", "r²SCAN+rVV10 points of a first look at a cluster (first steps chosen on PET-OMat-S v1.0.0, corrected to them), in the DFT code, 3 runs (73 to 74 atoms): 17 to 19 s each on one H100.", "r²SCAN+rVV10 points that relax a cluster (first steps chosen on PET-OMat-S v1.0.0, corrected to them), in the DFT code, 2 runs (73 to 74 atoms): 21 to 27 s each on one H100.", "r²SCAN+rVV10 points that relax a cluster, with the search for lower states (first steps chosen on PET-MAD-S v1.6.0, corrected to them), in the DFT code, 2 runs (73 to 74 atoms): 50 to 55 s each on one H100.", "RPBE points that relax a cluster, with the search for lower states (first steps chosen on PET-MAD-S v1.6.0, corrected to them), in the DFT code, 2 runs (73 to 74 atoms): 36 to 49 s each on one H100.", "PBEsol points that relax a cluster, with the search for lower states (first steps chosen on PET-MAD-S v1.6.0, corrected to them), in the DFT code, 2 runs (73 to 74 atoms): 31 to 36 s each on one H100.", "r²SCAN+rVV10 single points of a cluster lifted off its slab, with the search for lower states, in the DFT code (2 atoms): 13 s on one H100.", "r²SCAN+rVV10 relaxation of a clean slab (72 atoms): 1,632 s on 16 vCPUs (Intel Xeon).", "test of whether clusters break a slab's bonds, on the learned potential PET-MAD-S v1.6.0 (76 atoms): 82 s on 4 vCPUs (Intel Xeon).", "test of whether clusters break a slab's bonds, on the learned potential PET-OMat-S v1.0.0 (76 atoms): 105 s on 4 vCPUs (AMD EPYC).", "drawing of a cluster's random starts, 14 runs (73 to 78 atoms): 2 to 3 s each on 4 vCPUs (AMD EPYC, Intel Xeon).", "r²SCAN+rVV10 points that relax a cluster, with the search for lower states (first steps chosen on PET-OMat-S v1.0.0, corrected to them), in the DFT code (73 atoms): 55 s on one H100.", "RPBE relaxation of a clean slab, 2 runs (72 atoms): 111 to 597 s each on 16 vCPUs (Intel Xeon).", "PBEsol relaxation of a clean slab, 2 runs (72 atoms): 80 to 734 s each on 16 vCPUs (AMD EPYC, Intel Xeon).", "r²SCAN+rVV10 single point of a clean slab, with the search for lower states, in the DFT code (72 atoms): 975 s on 16 vCPUs (AMD EPYC).", "r²SCAN+rVV10 states of a free atom in the DFT code (1 atoms): 113 s on 8 vCPUs (AMD EPYC).", "RPBE single point of a clean slab, with the search for lower states, in the DFT code (72 atoms): 310 s on 16 vCPUs (AMD EPYC).", "RPBE states of a free atom in the DFT code (1 atoms): 86 s on 8 vCPUs (AMD EPYC).", "PBEsol single point of a clean slab, with the search for lower states, in the DFT code (72 atoms): 642 s on 16 vCPUs (AMD EPYC).", "PBEsol states of a free atom in the DFT code (1 atoms): 78 s on 8 vCPUs (AMD EPYC)."]}